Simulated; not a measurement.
{"title": "K dissolved in tetragonal W₂N", "series": ["Guests in tetragonal W₂N, on the W site", "K in conducting nitrides, on a metal's site"], "method": "Plane-wave PAW DFT in our DFT code, in a neutral periodic cell of the ideal crystal, of fixed size, at 0 K, with no zero-point energy or spin–orbit coupling. The learned potential PET-MAD-S 1.6 proposed starting structures, and gives none of the values. r²SCAN relaxed them with quicker settings: a 2×2×2 k-mesh, a smearing of 0.2 eV, coarser grids, larger cores for a host's late metals, and plane waves that fade out around 390 eV. r²SCAN's energies are single points at those structures, on a 6×6×6 mesh (interpolated from a coarser one) with that cutoff at 510 eV and a search for lower electronic and magnetic states, and are extrapolated from a smearing of 0.1 eV to none. PBEsol, RPBE and optB86b-vdW gave single points on the coarse mesh, with spin only where r²SCAN has moments and with those structures stretched to each one's own lattice, and take r²SCAN's correction for the mesh.", "definitions": "A solution energy is that of putting one guest atom in the crystal, and is positive where that costs energy. The guest comes from body-centred cubic K. A removed host atom joins its own pure element (body-centred cubic W; N₂ gas), so energies for different sites aren't for one equilibrium. A relaxation volume is by how much the defect would swell the crystal at a fixed shape (which the bulk modulus also assumes), from the cell's pressure. The strain energy is roughly what that swelling would take off the solution energy, and hasn't been taken off.", "known_errors": "These solution energies haven't been checked against measurements. In tests, a final mesh 1.6 times as dense moved 9 solution energies by 0.03 eV on average (0.9% of their size, and 0.06 eV at most). Cells of twice the size moved 15 solution energies by 0.05 eV on average (1.4% of their size, and 0.19 eV at most). VASP in our DFT code's place moved 9 solution energies by 0.01 eV on average (0.3% of their size, and 0.03 eV at most).", "host": {"name": "tetragonal W₂N", "structure": "β-Mo₂N type, which is rock salt with ordered vacancies on half the nitrogen sites", "space_group": "I4_1/amd (141)", "r²SCAN lattice constants, Å": [4.288, 4.288, 7.86], "r²SCAN bulk modulus, GPa": 364, "supercell": "96 sites, at least 11.63 Å from their images", "formation energy, eV per atom": {"r²SCAN": -0.11, "PBEsol": -0.22, "RPBE": 0.06, "optB86b-vdW": -0.2}, "r²SCAN mean Bader charges, e": {"W": 0.84, "N": -1.68}}, "sites": {"on the W site": {"solution energy, eV": {"against pure W": {"r²SCAN": 3.02, "PBEsol": 2.95, "RPBE": 3.08, "optB86b-vdW": 2.76}}, "agreement": "r²SCAN, PBEsol, RPBE and optB86b-vdW put it from 2.76 to 3.08 eV, a spread of 11% of r²SCAN's value.", "in r²SCAN": {"guest's nearest atoms' distances, Å": {"N": [2.32, 2.32, 2.41], "W": [2.91, 2.91, 2.93, 2.93]}, "guest's Bader charge, e": 0.54, "guest's Bader volume, Å³": 12.1, "guest's moment, μB": 0.0, "relaxation volume, Å³": 9.5, "those distances in the perfect crystal, Å": {"N": [2.11, 2.15, 2.15], "W": [2.72, 2.72]}, "guest's distance from the site, Å": 0.18, "largest move of a host atom, Å": 0.3, "strain energy of the fixed cell, eV": 0.09, "atoms around the guest (x y z from it, Å)": "N 0.00 -2.30 -0.29; N 0.00 2.30 -0.29; N 0.00 0.00 -2.41; W -2.38 0.00 1.68; W 2.38 0.00 1.69; W 0.00 -2.27 1.85; W 0.00 2.27 1.85; W 2.15 0.00 -2.22; W -2.16 0.00 -2.22; W 2.14 2.25 -0.54; W 2.14 -2.25 -0.54; W -2.14 -2.25 -0.54; W -2.15 2.25 -0.54; W 0.00 -2.10 -2.40; W 0.00 2.10 -2.40; N 2.11 -2.09 1.58; N 2.11 2.09 1.58; N -2.11 -2.09 1.58; N -2.11 2.09 1.58; W 0.00 0.00 3.48"}}}, "notes_on_the_results": {"doubts": ["In r²SCAN this ideal crystal would gain by forming vacancies at any chemical potentials, so a real one probably differs from it, and nothing is given for an equilibrium."]}, "run_times": ["r²SCAN relaxation of the perfect supercell, in our DFT code (96 atoms): 58 s on 16 vCPUs (AMD EPYC).", "r²SCAN single points at the full cutoff, on the fine mesh with a search for lower electronic states, and on the coarse mesh, in our DFT code (96 atoms): 834 s on 16 vCPUs (AMD EPYC).", "single points in PBEsol, RPBE, optB86b-vdW, in our DFT code (96 atoms): 110 s on 8 vCPUs (AMD EPYC).", "relaxations of a reference crystal or molecule in each functional, in our DFT code, 8 runs (1 to 6 atoms): 7 to 37 s each on 8 vCPUs (AMD EPYC).", "a search for single sites' forms with the learned potential PET-MAD-S 1.6, which only proposes structures (96 atoms): 91 s on 4 vCPUs (AMD EPYC).", "r²SCAN relaxations of one site, in our DFT code (96 atoms): 104 s on 8 vCPUs (AMD EPYC 9755).", "r²SCAN single points at the full cutoff, on the fine mesh with a search for lower electronic states, and on the coarse mesh, in our DFT code (96 atoms): 45 s on one H100.", "single points in PBEsol, RPBE, optB86b-vdW, in our DFT code (96 atoms): 9 s on one H100."]}